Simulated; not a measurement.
{"formula": "Be3WN4", "space_group": "Pmn2_1", "property": "effective masses", "method": {"name": "r²SCAN without spin–orbit coupling or phonons, as the bare bands' conductivity masses, averaged over each edge's carriers at 300 K", "program": "The DFT code and BoltzTraP2 26.3.1", "known_error": "In our tests against HSE06 with spin–orbit coupling, r²SCAN's mean masses were 8% off for the electrons of 12 semiconductors and 13% off for the holes of nine, which were mostly too light."}, "notes": ["A carrier's mass is the harmonic mean over directions.", "The distance to the next band is the least at one k-point, among the states within 0.1 eV of the edge.", "Spin–orbit coupling on its heavy atoms can change the masses markedly.", "Coordinates of k are in the reciprocal axes of the conventional cell.", "The remaining notes are on the crystal's structure and ground state.", "The gap in r²SCAN is typically 20 to 30% too narrow, by our tests."], "values": {"electron_mass_mₑ": 1.4, "electron_masses_by_direction_mₑ": {"along b": 1.1, "along c": 1.5, "along a": 2.1}, "electron_density_of_states_mass_mₑ": 2.2, "effective_density_of_conduction_states_at_300_K_per_cm3": 8.1e+19, "conduction_bottom_at": "near k = (0.2, 0, 0)", "distance_to_the_next_conduction_band_eV": 0.24, "hole_mass_mₑ": 1.8, "hole_masses_by_direction_mₑ": {"along b": 1.4, "along a": 1.6, "along c": 2.5}, "hole_density_of_states_mass_mₑ": 3.7, "effective_density_of_valence_states_at_300_K_per_cm3": 1.8e+20, "valence_top_at": "near k = (0, 0.37, 0)", "distance_to_the_next_valence_band_eV": 0.1}, "structure": {"cell": {"a": 5.927, "b": 5.119, "c": 4.691}, "sites": [["Be", "2a", 0, 0.1847, 0], ["Be", "4b", 0.248, 0.3398, 0.4988], ["W", "2a", 0, 0.8352, 0.4933], ["N", "2a", 0, 0.1823, 0.3742], ["N", "2a", 0, 0.836, 0.8894], ["N", "4b", 0.241, 0.3397, 0.8735]], "relaxed_in": "r²SCAN", "starting_structure": "a guess, made by putting other elements into another crystal's structure, and relaxing or resizing it with learned potentials"}, "ground_state": {"method": "r²SCAN", "program": "dft", "energy_above_hull_meV_per_atom": 0, "magnetic_order": "none"}, "run_times": {"this_property": ["r²SCAN single point with band energies, 3 runs (16 atoms, 72 k-points): from 7 s (bands at 2 k-points) to 16 s (bands at 75 k-points) on 4 vCPUs, summing to 36 s.", "r²SCAN single point with band energies, 4 runs (16 atoms, 72 k-points): from 10 s (bands at 295 k-points) to 13 s (bands at 320 k-points) on 16 vCPUs (AMD EPYC), summing to 44 s.", "BoltzTraP2, band interpolation and Boltzmann transport (16 atoms, 6 bands, 640 irreducible k-points): 27 s on 4 vCPUs (Intel Xeon).", "Together these used 16 vCPU-minutes."]}}